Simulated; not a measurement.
{"material": "Fm-3m NiO(100) on P-4m2 InGaP₂(001) [zincblende (100)]", "family": "junctions of semiconductors and insulators", "design": {"substrate": "InGaP2", "film": "NiO", "fit": 1}, "method": "One abrupt interface between two stoichiometric slabs in vacuum, at 0 K, with the film strained to the substrate. Indices are on the axes of each space group's standard setting. Each crystal was relaxed beforehand in r²SCAN+rVV10 in VASP. The learned potential PET-MAD ranked its faces and endings, and with D3 chose the arrangement, and but for magnetic metals and some other magnets set the film's thinning and inner displacements and each slab's far face, which DFT holds as they are. r²SCAN+rVV10 in our DFT code (PAW, 480 eV, dipole correction) relaxed up to 6 Å on each side of the interface, and the same atoms of each slab alone, for up to three pairs of endings. The values are those of the pair with the highest work of separation less the cost of its two cuts, which is the potential's less what the bare slabs gain in DFT. Band edges are those of the unstrained bulk crystals in HSE06, plus any spin–orbit shift from r²SCAN in VASP, lined up by the atoms' potentials in each slab's middle, and followed to the interface along any field there.", "check_against_measurements": {"summary": "The valence offsets were compared with published measurements on 103 pairs, whatever face was measured, and the conduction offsets on 40, many of them derived from measured gaps. They were 0.91 and 0.93 eV off (root mean square). Half of the valence offsets were within 0.38 eV, but 19 missed by over 1 eV, and the worst by 3.9 eV. Sorted afterwards, those with a face that is said to be made neutral by a partly filled plane, or with a warning of a field, did no better than predicting no change, and those with a gap of over 6 eV were about 1.2 eV off. The work and the dipole are unchecked. About a fifth of the library was added after this comparison: most of its magnets, ordered alloys and semimetals, every crystal of over 24 atoms, and those with Pr, Nd or a noble gas.", "properties": {"valence offset": {"bar": "missed, with a mean error in a change of 0.92 eV, against a bar of 0.35 and 1.76 for predicting no change", "least_change_taken_as_resolved": "0.95 eV"}, "conduction offset": {"bar": "missed, with a mean error in a change of 0.70 eV, against a bar of 0.35 and 1.42 for predicting no change", "least_change_taken_as_resolved": "0.95 eV"}}}, "warnings": ["HSE06 can miss a magnet's gap by over 1 eV. It makes those of iron(III)'s and chromium(III)'s oxides too wide, and those of manganese(II)'s compounds too narrow.", "Under this face, InGaP₂'s ordered cell has planes with unlike shares of In and Ga, where a random alloy's are alike. So its bare levels and the values belong to this ordering and ending, and needn't be the alloy's.", "InGaP₂ is a small ordered cell, which stands for a crystal whose mixed atoms are usually disordered. Its gap and band edges may differ from a random one's by a few tenths of an eV.", "Nothing tests how far the two crystals would react in time, or whether this interface could be grown. Other faces, endings or oxygen contents can give very different values."], "caution": "Some of these results are doubtful; see the notes after them.", "substrate": {"formula": "InGaP2", "space_group": "P-4m2", "lattice_lengths_A": [3.985, 3.985, 5.709], "face": "(001)", "cells_in_the_ending": 2, "outer_planes_before_relaxing": "Ga, P₂ at 1.3 Å, In₂ at 2.9 Å", "on_the_relaxed_bare_face": "each element's outermost atom lies at a depth of 0.0 Å for Ga, 0.1 Å for P and 1.7 Å for In", "hse06_gap_eV": 1.78, "r2scan_rvv10_gap_without_spin_orbit_coupling_eV": 1.39, "spin_orbit_coupling_included": true, "bare_ionisation_energy_eV": 5.33, "bare_electron_affinity_eV": 3.55}, "film": {"formula": "NiO", "space_group": "Fm-3m", "lattice_lengths_A": [4.149, 4.149, 4.149], "face": "(100)", "cells_in_the_ending": 1, "outer_planes_before_relaxing": "Ni₂O₂, Ni₂O₂ at 2.1 Å", "on_the_relaxed_bare_face": "each element's outermost atom lies at a depth of 0.0 Å for O and 0.0 Å for Ni", "space_group_note": "The group is that without the spins. The cell was relaxed in a magnetic order of lower symmetry.", "note": "The lattice lengths are the unstrained crystal's, and the bare levels the strained film's.", "hse06_gap_eV": 4.63, "r2scan_rvv10_gap_without_spin_orbit_coupling_eV": 2.4, "spin_orbit_coupling_included": false, "bare_ionisation_energy_eV": 5.99, "bare_electron_affinity_eV": 1.36}, "fit": "2 cells of NiO(100) on 2 of InGaP₂(001), with [011] along [110], in 31.8 Å² and 104 atoms; the film is strained by −3.9% and −4.0% in the plane and +2.3% along its normal", "values": {"valence_offset_eV": -1.31, "conduction_offset_eV": 1.54, "work_of_separation_J_per_m2": 1.12, "shortest_distance_across_A": 1.94, "interface_dipole_eV": -0.65, "alignment": "straddling (type I), with the lower conduction edge in InGaP₂ and the higher valence edge in InGaP₂"}, "standard_errors": {}, "definitions": {"valence_offset_eV": "The film's valence edge less the substrate's.", "conduction_offset_eV": "The film's conduction edge less the substrate's.", "work_of_separation_J_per_m2": "The energy to part the interface into two relaxed slabs, with the film still strained.", "shortest_distance_across_A": "The shortest distance between an atom of the substrate and one of the film.", "interface_dipole_eV": "How far joining raises the film's levels against the substrate's, from where a common vacuum level puts them."}, "search": ["the learned potential PET-MAD, with D3's dispersion, relaxed 32 placings of 2 pairs of endings, and has a work of separation of 0.89 J/m² for this one", "InGaP₂(001) is made neutral by a partly filled outer plane, and ends, before relaxing and in 2 cells of its face, in Ga, P₂ at 1.3 Å, In₂ at 2.9 Å", "NiO ends, before relaxing and in one cell of its face, in Ni₂O₂, Ni₂O₂ at 2.1 Å", "InGaP₂'s indices are on its ordered cell's axes, and its (001) is the (100) face of its parent zincblende", "the potential has no spin, and was given Mg in place of Ni"], "other_endings": ["in the same DFT with InGaP₂ ending in In, P₂ at 1.5 Å, Ga₂ at 2.9 Å, which ranks 0.19 J/m² behind: valence offset −1.18 eV, conduction offset +1.66 eV, dipole −0.10 eV and work of separation 1.01 J/m², with a bare ionisation energy of 4.90 eV for InGaP₂ and O–In nearest across (its joined cell's furthest atom, of In, moved 0.87 Å)"], "bonding": "shortest distance across 1.94 Å (O–Ga, the film's atom first); contacts within 1.17 times their covalent radii and 0.7 Å of both atoms' shortest: O–Ga 3.1 per nm² at 1.94 Å, Ni–P 6.3 per nm² at 2.56–2.57 Å", "magnetism": ["bulk NiO is antiferromagnetic, with 1.6 µB on Ni, which came lowest from 3 collinear starts in VASP's r²SCAN before it was relaxed, by 170 meV for each magnetic atom; longer and non-collinear orders weren't tried, and the real crystal's may differ", "in our DFT code's spheres, which differ from VASP's, its magnetic atoms nearest the interface have 1.5 µB on Ni, against 1.5 µB on Ni at the bare face; inside the slab they have 1.5 µB on Ni", "NiO's cells are counted as magnetic ones, and its slab's moments needn't cancel", "with spins started as in the bulk, the joined cell has 0.0 µB, and its parts 0.0"], "moments_of_the_structures_atoms_bohr_magnetons": [-0.0, -0.0, 0.0, -0.0, 0.0, 0.0, -0.0, -0.0, 0.0, -0.0, 0.0, -0.0, 0.0, 0.0, -0.0, 0.0, -0.0, -0.0, -0.0, -0.0, 0.0, 0.0, -0.0, 0.0, -0.0, -0.0, -0.0, -0.0, 0.0, 0.03, -0.03, -0.0, 1.52, 0.06, -1.52, -0.06, 1.54, -0.03, -1.54, 0.03, 1.53, -0.0, -1.53, 0.0, 1.53, -0.0, -1.53, 0.0, 1.53, -0.0, -1.53, 0.0, 1.53, 0.0, -1.53, 0.0, 1.52, -0.01, -1.53, 0.01, 1.54, -0.02, -1.54, -0.05, 1.51, -0.06, -1.49, 0.06, 1.52, 0.06, -1.52, -0.06, 1.54, -0.03, -1.54, 0.03, 1.53, -0.0, -1.53, 0.0, 1.53, -0.0, -1.53, 0.0, 1.53, 0.0, -1.53, 0.0, 1.53, -0.0, -1.53, -0.0, 1.53, -0.01, -1.53, -0.03, 1.54, 0.04, -1.51, 0.02, 1.49, -0.02, -1.5, 0.06], "structure": {"cell_A": [[3.985, 3.985, 0.0], [-3.985, 3.985, 0.0], [0.0, 0.0, 53.76]], "symbols": "Ga P P In In P P Ga Ga P P In In P P Ga Ga P P In In P P Ga Ga P P In In P P Ga Ni O Ni O Ni O Ni O Ni O Ni O Ni O Ni O Ni O Ni O Ni O Ni O Ni O Ni O Ni O Ni O Ni O Ni O Ni O Ni O Ni O Ni O Ni O Ni O Ni O Ni O Ni O Ni O Ni O Ni O Ni O Ni O Ni O Ni O Ni O Ni O", "substrate_atoms": 32, "positions_from_the_learned_potential_A": [[-1.99, 5.98, 6.58], [1.99, 4.18, 6.66], [-1.99, 3.79, 6.66], [-0.0, 7.97, 8.3], [-0.0, 3.98, 8.3], [0.0, 5.97, 9.86], [-0.0, 1.99, 9.86], [1.99, 1.99, 11.16], [-1.99, 1.99, 11.16], [1.99, 3.98, 12.46], [-1.99, 3.98, 12.46], [0.0, 0.0, 14.01], [0.0, 3.98, 14.01], [0.0, 5.98, 15.56], [0.0, 1.99, 15.56], [1.99, 1.99, 16.87], [-1.99, 1.99, 16.87], [1.99, 3.98, 18.17], [-1.99, 3.98, 18.17], [0.0, 0.0, 19.72], [0.0, 3.98, 19.72], [0.0, 5.98, 21.27], [0.0, 1.99, 21.27], [1.99, 1.99, 22.58], [-1.99, 1.99, 22.58], [1.99, 3.99, 23.88], [-1.99, 3.98, 23.88], [-3.98, 3.98, 25.41], [0.0, 3.98, 25.41], [-0.19, 5.97, 27.01], [0.2, 1.99, 27.01], [2.0, 5.97, 27.52], [-0.0, 5.98, 47.18], [-0.0, 3.99, 47.18], [1.99, 3.99, 47.18], [1.99, 2.0, 47.18], [-0.0, 3.99, 45.03], [1.99, 3.99, 45.01], [1.99, 2.0, 45.03], [-0.0, 5.98, 45.01], [1.99, 3.99, 42.88], [1.99, 2.0, 42.86], [-0.0, 5.98, 42.88], [-0.0, 3.99, 42.86], [1.99, 2.0, 40.72], [-0.0, 5.98, 40.72], [-0.0, 3.99, 40.72], [1.99, 3.99, 40.72], [0.0, 5.98, 38.6], [0.0, 3.99, 38.6], [2.0, 3.99, 38.6], [-1.99, 5.98, 38.6], [0.01, 3.98, 36.47], [2.0, 3.98, 36.47], [-1.99, 5.98, 36.47], [0.01, 5.98, 36.47], [2.0, 3.98, 34.32], [-1.99, 5.98, 34.33], [-0.0, 5.97, 34.31], [0.01, 3.98, 34.34], [-1.99, 5.97, 32.13], [0.02, 5.97, 32.2], [0.01, 3.98, 32.11], [2.0, 4.0, 32.16], [-0.05, 5.97, 29.75], [0.01, 3.98, 30.03], [2.0, 3.96, 30.02], [-1.99, 5.97, 30.07], [-1.99, 3.99, 47.18], [-1.99, 2.0, 47.18], [-0.0, 2.0, 47.18], [-0.0, 0.0, 47.18], [-1.99, 2.0, 45.03], [-0.0, 2.0, 45.01], [-0.0, 0.0, 45.03], [-1.99, 3.99, 45.01], [-0.0, 2.0, 42.88], [-0.0, 0.01, 42.86], [-1.99, 3.99, 42.88], [-1.99, 2.0, 42.86], [-0.0, 0.01, 40.72], [-1.99, 3.99, 40.72], [-1.99, 2.0, 40.72], [-0.0, 2.0, 40.72], [-1.99, 3.99, 38.6], [-1.99, 2.0, 38.6], [0.0, 2.0, 38.6], [-3.98, 3.99, 38.6], [-1.99, 1.99, 36.47], [0.01, 1.99, 36.47], [-3.98, 3.98, 36.47], [-1.99, 3.98, 36.47], [0.01, 1.99, 34.31], [-3.98, 3.98, 34.34], [-1.99, 3.99, 34.32], [-1.99, 1.99, 34.35], [-3.98, 3.98, 32.11], [-1.99, 3.96, 32.16], [-1.99, 1.99, 32.27], [-0.01, 1.99, 32.19], [-1.99, 4.0, 30.02], [-1.99, 1.99, 29.55], [0.06, 1.99, 29.75], [-3.98, 3.98, 30.03]], "relaxed_positions_A": [[-1.99, 5.98, 6.58], [1.99, 4.18, 6.66], [-1.99, 3.79, 6.66], [-0.0, 7.97, 8.3], [-0.0, 3.98, 8.3], [0.0, 5.97, 9.86], [-0.0, 1.99, 9.86], [1.99, 1.99, 11.16], [-1.99, 1.99, 11.16], [1.99, 3.98, 12.46], [-1.99, 3.98, 12.46], [0.0, 0.0, 14.01], [0.0, 3.98, 14.01], [0.0, 5.98, 15.56], [0.0, 1.99, 15.56], [1.99, 1.99, 16.87], [-1.99, 1.99, 16.87], [1.99, 3.98, 18.17], [-1.99, 3.98, 18.17], [0.0, 0.0, 19.72], [0.0, 3.98, 19.72], [0.0, 5.98, 21.27], [0.0, 1.99, 21.27], [1.99, 1.99, 22.58], [-1.99, 1.99, 22.58], [1.99, 3.99, 23.91], [-1.99, 3.98, 23.91], [-3.98, 3.98, 25.5], [0.0, 3.98, 25.5], [-0.2, 5.97, 27.12], [0.2, 1.99, 27.12], [2.0, 5.97, 27.61], [-0.02, 5.99, 47.05], [-0.02, 4.0, 47.05], [1.98, 4.0, 47.05], [1.98, 2.01, 47.05], [-0.02, 4.0, 44.89], [1.98, 4.0, 44.87], [1.98, 2.01, 44.89], [-0.02, 5.99, 44.87], [1.98, 4.0, 42.74], [1.98, 2.01, 42.72], [-0.02, 5.99, 42.74], [-0.02, 4.0, 42.72], [1.98, 2.01, 40.59], [-0.02, 5.99, 40.59], [-0.02, 4.0, 40.59], [1.98, 4.0, 40.59], [-0.01, 5.99, 38.46], [-0.01, 4.0, 38.46], [1.98, 4.0, 38.46], [-2.0, 5.99, 38.46], [-0.01, 4.0, 36.34], [1.98, 4.0, 36.34], [-2.0, 5.99, 36.34], [-0.01, 5.99, 36.34], [1.99, 3.99, 34.22], [-1.99, 5.98, 34.22], [-0.0, 5.98, 34.2], [-0.0, 3.99, 34.22], [-1.98, 5.97, 32.09], [0.03, 5.97, 32.08], [0.0, 3.98, 32.04], [2.0, 4.0, 32.07], [-0.06, 5.98, 29.69], [0.01, 3.98, 29.97], [2.01, 3.96, 30.01], [-1.98, 5.97, 30.09], [-2.01, 4.0, 47.05], [-2.01, 2.01, 47.05], [-0.02, 2.01, 47.05], [-0.02, 0.01, 47.05], [-2.01, 2.01, 44.89], [-0.02, 2.01, 44.87], [-0.02, 0.02, 44.89], [-2.01, 4.0, 44.87], [-0.02, 2.01, 42.74], [-0.02, 0.02, 42.72], [-2.01, 4.0, 42.74], [-2.01, 2.01, 42.72], [-0.02, 0.02, 40.59], [-2.01, 4.0, 40.59], [-2.01, 2.01, 40.59], [-0.02, 2.01, 40.59], [-2.0, 4.0, 38.46], [-2.0, 2.01, 38.46], [-0.01, 2.01, 38.46], [-4.0, 4.0, 38.46], [-2.0, 2.0, 36.34], [-0.01, 2.0, 36.34], [-3.99, 4.0, 36.34], [-2.0, 4.0, 36.34], [-0.0, 2.0, 34.2], [-3.99, 3.99, 34.22], [-1.99, 3.99, 34.22], [-1.99, 2.0, 34.22], [-3.98, 3.98, 32.04], [-1.99, 3.96, 32.07], [-1.98, 1.98, 32.13], [-0.01, 1.99, 32.08], [-1.98, 3.99, 30.0], [-1.98, 1.99, 29.55], [0.08, 1.99, 29.68], [-3.97, 3.98, 29.97]], "largest_force_eV_per_A": 0.07}, "notes_on_the_results": {"known_limit": "Our DFT code often warns that a k-mesh, which is shifted off Γ, lacks the crystal's symmetry. For 107 bulk crystals with that warning, the HSE06 gaps were within 0.1 eV of VASP's. Its effect on the slabs is untested. ", "warnings": ["InGaP₂'s bare levels, and so the dipole, are those of its partly filled plane, and may be far from a real surface's. So may the line-up, where the crystals hardly bond.", "In the slab of NiO, the elements' potentials have shifted from the bulk's by amounts that differ by 0.25 eV, and their mean places its edges."]}, "run_times": ["structure search with the learned potential PET-MAD and D3 (104 atoms): 132 s on 16 vCPUs (Intel Xeon).", "r²SCAN+rVV10 potentials and edges of a bulk crystal in our DFT code, 2 runs (4 atoms): 5 to 7 s each on 16 vCPUs (AMD EPYC).", "HSE06 band edges of a bulk crystal in our DFT code, 2 runs (4 atoms): 8 to 9 s each on 16 vCPUs (AMD EPYC).", "r²SCAN+rVV10 relaxation of a slab in our DFT code, 5 runs (32 to 104 atoms): 29 to 1,733 s each on 16 vCPUs (AMD EPYC).", "r²SCAN+rVV10 single point of a slab in our DFT code, 5 runs (32 to 104 atoms): 21 to 296 s each on 16 vCPUs (AMD EPYC)."]}